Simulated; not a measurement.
{"title": "Diffusion of Sb through Ni₂Si, as an interstitial", "series": ["Guests in Ni₂Si, between the sites", "Sb in silicides, between the sites"], "method": "Plane-wave PAW DFT in our DFT code, in a neutral periodic cell of the ideal crystal, of fixed size, at 0 K, with no zero-point energy or spin–orbit coupling. The learned potential PET-OMat-S 1.0 proposed starting structures, and gives none of the values. r²SCAN relaxed them with quicker settings: a 2×2×2 k-mesh, a smearing of 0.2 eV, coarser grids, larger cores for a host's late metals, and plane waves that fade out around 390 eV. r²SCAN's energies are single points at those structures, on a 7×7×6 mesh (interpolated from a coarser one) with that cutoff at 510 eV and a search for lower electronic and magnetic states, and are extrapolated from a smearing of 0.1 eV to none. PBEsol, RPBE and optB86b-vdW gave single points on the coarse mesh, with spin only where r²SCAN has moments and with those structures stretched to each one's own lattice, and take r²SCAN's correction for the mesh.", "search": "The potential found 50 forms and tried 168 paths between them. r²SCAN then made 41 relaxations, screened the saddles that could matter by single points, and made 45 climbing-image elastic bands, from bent starts. No saddle's vibrations were calculated. The search lets the guest push out a host atom that stays near, but adds no other defect to the ideal crystal. This is diffusion through the perfect lattice, while in a real film grain boundaries are often much faster.", "definitions": "The migration barrier is the highest saddle of the lowest path found on which the guest can travel without end, over the defect's lowest form. The highest saddle over the guest's own element is the solution energy plus the barrier. The guest comes from rhombohedral Sb. A relaxation volume is by how much the defect would swell the crystal at a fixed shape (which the bulk modulus also assumes), and directions are on the conventional cell's three axes.", "known_errors": "Interstitials' barriers in compounds haven't been checked against measurements. In tests, a final mesh 1.6 times as dense moved 9 barriers by 0.01 eV on average (0.4% of their size, and 0.03 eV at most), and 21 vacancies' formation energies by 0.03 eV on average (1.4% of their size, and 0.13 eV at most). Cells of twice the size moved 14 barriers by 0.09 eV on average (3.0% of their size, and 0.39 eV at most), and 12 vacancies' formation energies by 0.07 eV on average (2.3% of their size, and 0.29 eV at most). VASP in our DFT code's place moved 7 barriers by 0.01 eV on average (0.3% of their size, and 0.02 eV at most), and 4 vacancies' formation energies by 0.01 eV on average (0.3% of their size, and 0.02 eV at most). The search can miss a lower path or form. Of 53 routes that a test searched again, twice as hard and with other potentials, 4 ended with a saddle or a resting form over 0.1 eV lower, and 2 with one that much higher, by up to 23% of the barrier. ", "doubts": ["Some of these results are doubtful; see the notes after them."], "host": {"name": "Ni₂Si", "structure": "Co₂Si type", "space_group": "Pnma (62)", "r²SCAN lattice constants, Å": [4.93, 3.698, 7.01], "r²SCAN bulk modulus, GPa": 219, "supercell": "96 sites, at least 10.19 Å from their images", "formation energy, eV per atom": {"r²SCAN": -0.53, "PBEsol": -0.62, "RPBE": -0.51, "optB86b-vdW": -0.54}, "r²SCAN mean Bader charges, e": {"Ni": -0.28, "Si": 0.56}, "r²SCAN chemical potentials, in eV from the pure elements'": {"Ni-rich": {"Ni": 0.0, "Si": -1.58}, "Si-rich": {"Ni": -0.79, "Si": 0.0}}}, "values": {"migration barrier, eV": {"r²SCAN": 2.09, "PBEsol": 2.06, "RPBE": 1.71, "optB86b-vdW": 1.8}, "solution energy, eV": {"r²SCAN": 5.65, "PBEsol": 5.43, "RPBE": 5.15, "optB86b-vdW": 5.35}, "highest saddle over the guest's own element, eV": {"r²SCAN": 7.74, "PBEsol": 7.5, "RPBE": 6.86, "optB86b-vdW": 7.16}, "directions": "That barrier is for travel along [0 1 0] or any equivalent.", "migration barrier in all three dimensions, eV": {"r²SCAN": 2.28, "PBEsol": 2.27, "RPBE": 1.86, "optB86b-vdW": 1.98}, "agreement": "r²SCAN, PBEsol, RPBE and optB86b-vdW put the migration barrier from 1.71 to 2.09 eV, a spread of 18% of r²SCAN's value."}, "rates": {"about": "Each is log₁₀ of a rate in s⁻¹, as ν exp(−E/kT) with that functional's energy. ν is 2.9 THz, the frequency in a sine-shaped well of the limiting hop's r²SCAN height, length and mass. That leaves out the entropy and the number of equivalent hops, which can add two or more decades, and an error of 0.1 eV is 0.75 decades at 400 °C.", "one interstitial's passages over the highest saddle": {"100 °C": {"r²SCAN": -15.8, "PBEsol": -15.4, "RPBE": -10.7, "optB86b-vdW": -11.9}, "400 °C": {"r²SCAN": -3.2, "PBEsol": -3.0, "RPBE": -0.4, "optB86b-vdW": -1.0}, "800 °C": {"r²SCAN": 2.6, "PBEsol": 2.8, "RPBE": 4.4, "optB86b-vdW": 4.0}}}, "the lowest form, in r²SCAN": {"form": "The guest is on a site of Si, 0.06 Å from its centre. An atom of Si (4.2 Å from the guest) stands on a site of Ni. An atom of Ni (4.5 Å from the guest) lies off the sites, 2.04 Å from an atom of Si.", "guest's nearest atoms' distances, Å": {"Ni": [2.41, 2.42, 2.43, 2.46, 2.47, 2.49, 2.49, 2.58, 2.68, 2.68], "Si": [3.07]}, "guest's Bader charge, e": 0.36, "guest's Bader volume, Å³": 15.3, "guest's moment, μB": 0.0, "relaxation volume, Å³": 28.2, "atoms around the guest (x y z from it, Å)": "Ni -0.73 1.95 1.22; Ni -0.68 -1.93 1.30; Ni 0.05 0.06 -2.43; Ni 1.23 2.03 -0.65; Ni 0.84 0.00 2.33; Ni 1.37 -1.91 -0.84; Ni -2.47 0.04 0.35; Ni -1.32 -1.86 -1.19; Ni -1.29 1.94 -1.33; Ni 2.65 0.03 0.38; Si 2.35 0.08 -1.98; Si -2.52 0.04 -1.96; Si 2.11 -1.84 1.63; Si 2.08 1.90 1.61; Ni -1.67 0.04 2.81"}, "the highest saddle, in r²SCAN": {"on a hop in which": "an atom of Si moves 2.58 Å, the guest moves 2.16 Å, an atom of Ni moves 1.99 Å, an atom of Ni moves 1.47 Å and an atom of Ni moves 1.23 Å", "guest's nearest atoms' distances, Å": {"Ni": [2.25, 2.32, 2.38, 2.56, 2.58, 2.61, 2.82, 2.86], "Si": [2.45, 2.59, 2.9]}, "guest's Bader charge, e": 0.24, "guest's Bader volume, Å³": 15.6, "guest's moment, μB": 0.0, "relaxation volume, Å³": 34.0, "atoms around the guest (x y z from it, Å)": "Ni -0.53 2.17 0.21; Ni 0.83 -0.80 -2.02; Ni -2.03 -0.74 1.01; Si 1.72 -1.20 1.25; Ni -0.38 -2.53 -0.05; Ni 1.64 1.12 1.64; Si -1.94 -0.80 -1.52; Ni 2.14 1.22 -0.84; Ni 0.01 -0.71 2.72; Ni -1.05 1.10 -2.43; Si -1.45 1.26 2.17; Ni -2.85 1.17 -0.65; Ni 2.02 -2.60 -0.68; Si 1.30 3.14 0.50; Si 1.21 1.14 -3.05"}, "path": {"about": "Energies here are r²SCAN's with the quicker settings, over form A, which is the lowest with the final ones. These hops can be repeated without end, and each round advances the guest by 3.7 Å along [0 1 0] on average.", "forms": {"A": {"energy, eV": 0.0, "form": "The guest is on a site of Si, 0.06 Å from its centre. An atom of Si (4.2 Å from the guest) stands on a site of Ni. An atom of Ni (4.5 Å from the guest) lies off the sites, 2.04 Å from an atom of Si."}, "B": {"energy, eV": 0.08, "form": "The guest is on a site of Si, 0.02 Å from its centre. Empty or shared site: Ni (4.7 Å from the guest). An atom of Si (2.9 Å from the guest) stands on a site of Ni. An atom of Ni (4.4 Å from the guest) lies off the sites, 2.04 Å from an atom of Si. An atom of Ni (5.1 Å from the guest) lies off the sites, 2.11 Å from an atom of Si."}, "C": {"energy, eV": 1.48, "form": "The guest is on a site of Ni, 0.19 Å from its centre. Empty or shared sites: Ni (2.7 Å from the guest), Ni (4.6 Å from the guest). An atom of Ni (2.3 Å from the guest) lies off the sites, 2.18 Å from an atom of Si. An atom of Ni (3.7 Å from the guest) lies off the sites, 2.19 Å from an atom of Ni. An atom of Ni (5.2 Å from the guest) lies off the sites, 2.13 Å from an atom of Si."}, "D": {"energy, eV": 1.44, "form": "The guest is on a site of Ni, 0.18 Å from its centre. Empty or shared site: Ni (3.6 Å from the guest). An atom of Ni (2.4 Å from the guest) lies off the sites, 2.11 Å from an atom of Si. An atom of Ni (4.3 Å from the guest) lies off the sites, 2.15 Å from an atom of Ni."}, "E": {"energy, eV": 1.51, "form": "The guest is on a site of Ni, 0.35 Å from its centre. Empty or shared sites: Si (2.7 Å from the guest), Ni (2.9 Å from the guest). An atom of Ni (2.3 Å from the guest) lies off the sites, 2.06 Å from an atom of Si. An atom of Si (3.3 Å from the guest) lies off the sites, 2.06 Å from an atom of Ni. An atom of Ni (3.6 Å from the guest) lies off the sites, 2.09 Å from an atom of Si."}}, "hops": [{"from": "B", "to": "C", "in which": "an atom of Si moves 2.58 Å, the guest moves 2.16 Å, an atom of Ni moves 1.99 Å, an atom of Ni moves 1.47 Å and an atom of Ni moves 1.23 Å", "top, eV": 2.12}, {"from": "C", "to": "D", "in which": "an atom of Ni moves 1.41 Å and an atom of Ni moves 1.37 Å", "top, eV": 1.88}, {"from": "D", "to": "E", "in which": "an atom of Ni moves 1.75 Å", "top, eV": 1.87}, {"from": "E", "to": "D", "in which": "an atom of Ni moves 1.75 Å", "top, eV": 1.87}, {"from": "D", "to": "C", "in which": "an atom of Ni moves 1.41 Å and an atom of Ni moves 1.37 Å", "top, eV": 1.88}, {"from": "C", "to": "B", "in which": "an atom of Si moves 2.58 Å, the guest moves 2.16 Å, an atom of Ni moves 1.99 Å, an atom of Ni moves 1.47 Å and an atom of Ni moves 1.23 Å", "top, eV": 2.12}]}, "notes_on_the_results": {"doubts": ["With the highest saddle the whole cell distorts (its far half by 0.11 Å), so that energy may depend much on the cell's size."]}, "run_times": ["r²SCAN relaxation of the perfect supercell, in our DFT code (96 atoms): 31 s on 16 vCPUs (AMD EPYC).", "r²SCAN single points at the full cutoff, on the fine mesh with a search for lower electronic states, and on the coarse mesh, in our DFT code, 10 runs (96 to 97 atoms): 29 to 52 s each on one H100.", "single points in PBEsol, RPBE, optB86b-vdW, in our DFT code, 2 runs (96 to 97 atoms): 16 to 55 s each on one H100.", "relaxations of a reference crystal or molecule in each functional, in our DFT code, 8 runs (1 to 12 atoms): 6 to 54 s each on 8 vCPUs (AMD EPYC).", "a search for forms and paths with the learned potential PET-OMat-S 1.0, which only proposes structures (97 atoms): 3,010 s on 8 vCPUs (AMD EPYC).", "a stretch of the search for the lowest path, which is many r²SCAN relaxations and elastic bands, in our DFT code (97 atoms): 948 s on one H100."]}